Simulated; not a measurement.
{"series": "Mn clusters on Ru(0001)", "what_changes": "the number of atoms", "about": "These values are gathered from the members' own records, and the series may have further members that aren't given here. A pair of members is compared in the methods that have both. The methods disagree on it if two put it in opposite orders, each by more than any stated margin, and it's otherwise too close to tell if one is within that margin. Signs are counted likewise. A percentage is null where the mean size is within the margin. Agreement between methods doesn't show that they're right.", "quantities": [{"quantity": "binding of the last atom, against a lone adatom, in eV", "methods_and_checks": ["Slab DFT in our DFT code, on the lowest flat and heaped clusters that a search with learned potentials and DFT found. Each semilocal method relaxed those, and any hybrid's or VASP's values are single points. A positive binding is a gain. One that breaks or much stretches a bond of the slab counts as reacted, and is used only where no other was found, or where most clusters react. A cluster is heaped if an atom sits on top of others, or stands over 1.2 Å above one and clearly further from the slab, so an upright one counts. Any other is called flat, and can be tilted, puckered or even three-dimensional. Either may be a saddle. This method missed our own marks against measurements. In r²SCAN+rVV10, dimers' binding on metals had a median error of 47% (0.09 eV; always guessing the measured median gives 34%), too strong in 6 of 14, with the right sign in 10 of 11 changes over 0.1 eV. Lone atoms' binding, nearly all on metals, had a median error of 26% (0.53 eV; always guessing the measured median gives 15%), too strong in 21 of 26, with the right sign in 48 of 62 changes over 0.1 eV. Whether the flat cluster of six is the lower gave the observed wetting in 50 of 59 pairs, and wrongly said 'wets' in 9 and 'does not wet' in 0, while guessing that metals alone are wetted gets 50. No nitride, silica or passivated face was among these. The search can miss a form's lowest cluster, and the slab, its mesh or a sheet's cell can be too small. A search of twice the effort from another seed, on 25 random pairs whose surface mostly stays intact, ended over 0.1 eV lower for 8 of 129 structures and as much higher for 1 (by at most 1.2 eV, or 11% of that one's binding against free atoms). It found 6 forms that the first hadn't, and missed 3. With a denser mesh (and a metal one layer thicker) or a wider sheet, the binding per atom of 12 clusters of four against free atoms moved by at most 0.09 eV (2%). Heaped less flat moved by at most 0.11 eV (10% of its mean size), but for one case whose new search missed the lowest heap, by 2.0 eV."], "members": [{"member": "2 atoms", "r²SCAN+rVV10": 0.0, "RPBE": 0.06, "PBEsol": 0.09}, {"member": "3 atoms", "r²SCAN+rVV10": 0.2, "RPBE": 0.25, "PBEsol": 0.35}, {"member": "4 atoms", "r²SCAN+rVV10": 0.04, "RPBE": 0.14, "PBEsol": 0.23}, {"member": "5 atoms", "note": "Its own record lists doubts.", "r²SCAN+rVV10": 0.24, "RPBE": 0.27, "PBEsol": 0.38}, {"member": "6 atoms", "note": "Its own record lists doubts.", "r²SCAN+rVV10": 0.27, "RPBE": 0.28, "PBEsol": 0.4}], "agreement": {"margin": 0.05, "all methods": {"on_each_member's_sign": {"agree": 3, "disagree": 0, "too_close_to_tell": 2}, "on_each_pair's_order": {"agree": 6, "disagree": 0, "too_close_to_tell": 4}}, "RPBE against r²SCAN+rVV10": {"on_each_member's_sign": {"agree": 3, "disagree": 0, "too_close_to_tell": 2}, "on_each_pair's_order": {"agree": 6, "disagree": 0, "too_close_to_tell": 4}, "mean_difference": 0.05, "mean_absolute_difference_as_percent_of_the_mean_size": 33.3, "mean_absolute_difference_in_changes_between_members_as_percent_of_their_mean_size": 28.4}, "PBEsol against r²SCAN+rVV10": {"on_each_member's_sign": {"agree": 3, "disagree": 0, "too_close_to_tell": 2}, "on_each_pair's_order": {"agree": 6, "disagree": 0, "too_close_to_tell": 4}, "mean_difference": 0.14, "mean_absolute_difference_as_percent_of_the_mean_size": 93.3, "mean_absolute_difference_in_changes_between_members_as_percent_of_their_mean_size": 29.7}}}, {"quantity": "heaped less flat, for the whole cluster (positive if flat is lower), in eV", "methods_and_checks": ["Slab DFT in our DFT code, on the lowest flat and heaped clusters that a search with learned potentials and DFT found. Each semilocal method relaxed those, and any hybrid's or VASP's values are single points. A positive binding is a gain. One that breaks or much stretches a bond of the slab counts as reacted, and is used only where no other was found, or where most clusters react. A cluster is heaped if an atom sits on top of others, or stands over 1.2 Å above one and clearly further from the slab, so an upright one counts. Any other is called flat, and can be tilted, puckered or even three-dimensional. Either may be a saddle. This method missed our own marks against measurements. In r²SCAN+rVV10, dimers' binding on metals had a median error of 47% (0.09 eV; always guessing the measured median gives 34%), too strong in 6 of 14, with the right sign in 10 of 11 changes over 0.1 eV. Lone atoms' binding, nearly all on metals, had a median error of 26% (0.53 eV; always guessing the measured median gives 15%), too strong in 21 of 26, with the right sign in 48 of 62 changes over 0.1 eV. Whether the flat cluster of six is the lower gave the observed wetting in 50 of 59 pairs, and wrongly said 'wets' in 9 and 'does not wet' in 0, while guessing that metals alone are wetted gets 50. No nitride, silica or passivated face was among these. The search can miss a form's lowest cluster, and the slab, its mesh or a sheet's cell can be too small. A search of twice the effort from another seed, on 25 random pairs whose surface mostly stays intact, ended over 0.1 eV lower for 8 of 129 structures and as much higher for 1 (by at most 1.2 eV, or 11% of that one's binding against free atoms). It found 6 forms that the first hadn't, and missed 3. With a denser mesh (and a metal one layer thicker) or a wider sheet, the binding per atom of 12 clusters of four against free atoms moved by at most 0.09 eV (2%). Heaped less flat moved by at most 0.11 eV (10% of its mean size), but for one case whose new search missed the lowest heap, by 2.0 eV."], "members": [{"member": "4 atoms", "r²SCAN+rVV10": 1.88, "RPBE": 1.52, "PBEsol": 1.76}, {"member": "5 atoms", "note": "Its own record lists doubts.", "r²SCAN+rVV10": 1.61, "RPBE": 1.27, "PBEsol": 1.43}, {"member": "6 atoms", "note": "Its own record lists doubts.", "r²SCAN+rVV10": 1.5, "RPBE": 1.18, "PBEsol": 1.32}], "agreement": {"margin": 0.05, "all methods": {"on_each_member's_sign": {"agree": 3, "disagree": 0}, "on_each_pair's_order": {"agree": 3, "disagree": 0}}, "RPBE against r²SCAN+rVV10": {"on_each_member's_sign": {"agree": 3, "disagree": 0}, "on_each_pair's_order": {"agree": 3, "disagree": 0}, "mean_difference": -0.34, "mean_absolute_difference_as_percent_of_the_mean_size": 20.4, "mean_absolute_difference_in_changes_between_members_as_percent_of_their_mean_size": 10.5}, "PBEsol against r²SCAN+rVV10": {"on_each_member's_sign": {"agree": 3, "disagree": 0}, "on_each_pair's_order": {"agree": 3, "disagree": 0}, "mean_difference": -0.16, "mean_absolute_difference_as_percent_of_the_mean_size": 9.6, "mean_absolute_difference_in_changes_between_members_as_percent_of_their_mean_size": 15.8}}}]}